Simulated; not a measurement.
{"material": "I4/mmm TiGa₃(112) on C2/c BiO₂(100)", "family": "metals on semiconductors and insulators", "design": {"substrate": "BiO2", "film": "TiGa3", "fit": 1}, "method": "One abrupt interface between two stoichiometric slabs in vacuum, at 0 K, with the film strained to the substrate. Indices are on the axes of each space group's standard setting. Each crystal was relaxed beforehand in r²SCAN+rVV10 in VASP. The learned potential PET-MAD ranked its faces and endings, and with D3 chose the arrangement, and but for magnetic metals and some other magnets set the film's thinning and inner displacements and each slab's far face, which DFT holds as they are. r²SCAN+rVV10 in our DFT code (PAW, 480 eV, dipole correction) relaxed up to 6 Å on each side of the interface, and the same atoms of each slab alone, for up to three pairs of endings. The values are those of the pair with the highest work of separation less the cost of its two cuts, which is the potential's less what the bare slabs gain in DFT. Band edges are those of the unstrained bulk crystals in HSE06, plus any spin–orbit shift from r²SCAN in VASP, lined up by the atoms' potentials in each slab's middle, and followed to the interface along any field there.", "check_against_measurements": {"summary": "The barriers were compared with published measurements on 249 pairs, whatever face was measured and with a pair's two barriers related by its measured gap, and were 0.45 eV off for electrons and 0.53 for holes (root mean square), with the largest misses on wide gaps. Their differences between two substrates under one metal beat predicting none, though for electrons only narrowly without the gaps of over 5 eV, but those between two metals on one substrate didn't: they were 0.44 eV off against 0.38, though 70% of those measured at 0.2 eV or more had the right sign. The works were compared with those of 62 pairs, mostly from liquid drops on ceramics or glass and then raised by 28% (the median by which the solid metals' calculated surface energies exceed their liquids' measured surface tensions), and were 0.76 J/m² too high on average, most of all on nitrides, SiC and diamond, and their differences were worse than predicting none (1.04 against 0.54 J/m²). The dipole is unchecked. Where two metals' barriers were calculated to differ by 0.65 eV or more, the measured difference was typically a third of that, so a ranking of metals is the calculation's, and may not hold in real contacts. The 25 electron barriers that were calculated at 0.6 eV or less, with 1.5 eV or more for holes, were 0.5 eV too low on average. About a fifth of the library was added after this comparison: most of its magnets, ordered alloys and semimetals, every crystal of over 24 atoms, and those with Pr, Nd or a noble gas. Eleven electron barriers with those metals, seven of them Cr's, were then 0.77 eV off, or 0.43 without Cr on BN, which was 2.2 eV too low. Three more were stopped unfinished.", "properties": {"electron barrier": {"bar": "missed, with an error in a change of substrate of 0.63 eV, against a bar of 0.40 and 1.31 for predicting no change", "least_change_taken_as_resolved": "0.65 eV"}, "hole barrier": {"bar": "missed, with an error in a change of substrate of 0.80 eV, against a bar of 0.40 and 1.71 for predicting no change", "least_change_taken_as_resolved": "0.8 eV"}}, "failed": {"a barrier's change between two metals on one substrate": "an error of 0.44 eV, against a bar of 0.40 and 0.38 for predicting no change", "work of separation": "an error in a change of 1.04 J/m², against a bar of 0.45 and 0.54 for predicting no change"}}, "known_limit": "Against measurements of liquid metals on crystals with a gap, this method's works of separation did worse than predicting no change. They are those of ideal, clean faces, and can be many times the measured ones, above all on diamond, SiC and nitrides. Our DFT code often warns that a k-mesh, which is shifted off Γ, lacks the crystal's symmetry. For 107 bulk crystals with that warning, the HSE06 gaps were within 0.1 eV of VASP's. Its effect on the slabs is untested.", "warnings": ["Nothing tests how far the two crystals would react in time, or whether this interface could be grown. Other faces, endings or oxygen contents can give very different values."], "caution": "Some of these results are doubtful; see the notes after them.", "substrate": {"formula": "BiO2", "space_group": "C2/c", "lattice_lengths_A": [12.357, 5.165, 5.562], "face": "(100)", "cells_in_the_ending": 1, "outer_planes_before_relaxing": "Bi, O₂ at 1.1 Å, O₂ at 2.1 Å, Bi₂ at 2.9 Å (the cut goes through a plane of Bi₂, and leaves it partly filled, with Bi)", "on_the_relaxed_bare_face": "each element's outermost atom lies at a depth of 0.0 Å for Bi and 0.5 Å for O", "hse06_gap_eV": 2.31, "r2scan_rvv10_gap_without_spin_orbit_coupling_eV": 1.63, "spin_orbit_coupling_included": true, "bare_ionisation_energy_eV": 6.29, "bare_electron_affinity_eV": 3.98}, "film": {"formula": "TiGa3", "space_group": "I4/mmm", "lattice_lengths_A": [3.751, 3.751, 8.709], "face": "(112)", "cells_in_the_ending": 1, "outer_planes_before_relaxing": "TiGa₃, TiGa₃ at 2.3 Å", "on_the_relaxed_bare_face": "each element's outermost atom lies at a depth of 0.0 Å for Ga and 0.3 Å for Ti", "note": "The lattice lengths are the unstrained crystal's, and the bare levels the strained film's.", "bare_work_function_eV": 4.06}, "fit": "1 cell of TiGa₃(112) on 1 of BiO₂(100), with [11-1] along [010], in 28.7 Å² and 72 atoms; the film is strained by +4.9% and +1.3% in the plane and −1.0% along its normal", "values": {"electron_barrier_eV": 1.51, "hole_barrier_eV": 0.8, "work_of_separation_J_per_m2": 2.03, "shortest_distance_across_A": 1.66, "interface_dipole_eV": -1.43}, "standard_errors": {}, "definitions": {"electron_barrier_eV": "The substrate's conduction edge less the Fermi level.", "hole_barrier_eV": "The Fermi level less the substrate's valence edge.", "work_of_separation_J_per_m2": "The energy to part the interface into two relaxed slabs, with the film still strained.", "shortest_distance_across_A": "The shortest distance between an atom of the substrate and one of the film.", "interface_dipole_eV": "How far joining raises the film's levels against the substrate's, from where a common vacuum level puts them."}, "search": ["the learned potential PET-MAD, with D3's dispersion, relaxed 32 placings, and has a work of separation of 2.11 J/m² for this one", "BiO₂ ends, before relaxing and in one cell of its face, in Bi, O₂ at 1.1 Å, O₂ at 2.1 Å, Bi₂ at 2.9 Å (the cut goes through a plane of Bi₂, and leaves it partly filled, with Bi)", "TiGa₃ ends, before relaxing and in one cell of its face, in TiGa₃, TiGa₃ at 2.3 Å"], "other_endings": [], "bonding": "shortest distance across 1.66 Å (Ti–O, the film's atom first); contacts within 1.17 times their covalent radii and 0.7 Å of both atoms' shortest: Ti–O 3.5 per nm² at 1.66 Å", "structure": {"cell_A": [[5.165, 0.0, 0.0], [0.0, 5.562, 0.0], [0.0, 0.0, 50.4]], "symbols": "Bi O O O O Bi Bi O O O O Bi Bi O O O O Bi Bi O O O O Bi Bi O O O O Bi Bi O O O O Bi Bi O O O O Bi Bi O O O O Bi Ti Ga Ga Ga Ti Ga Ga Ga Ti Ga Ga Ga Ti Ga Ga Ga Ti Ga Ga Ga Ti Ga Ga Ga", "substrate_atoms": 48, "positions_from_the_learned_potential_A": [[3.7, 1.94, 6.94], [4.63, 3.8, 7.41], [0.4, 1.13, 7.47], [3.01, 0.51, 8.55], [2.36, 3.05, 8.43], [3.93, 4.29, 9.26], [1.23, 1.48, 9.31], [4.84, 2.61, 10.2], [0.38, 5.33, 10.15], [3.03, 4.74, 11.07], [2.12, 1.96, 11.12], [1.36, 3.85, 12.2], [3.8, 1.07, 12.2], [2.14, 0.16, 13.3], [3.02, 2.94, 13.3], [0.33, 2.33, 14.27], [4.83, 5.12, 14.27], [1.29, 0.66, 15.13], [3.87, 3.44, 15.13], [2.25, 4.54, 15.99], [2.92, 1.76, 15.99], [0.44, 1.15, 16.97], [4.73, 3.93, 16.97], [3.95, 0.25, 18.06], [1.22, 3.03, 18.06], [4.73, 2.13, 19.16], [0.44, 4.91, 19.16], [2.92, 4.3, 20.13], [2.25, 1.52, 20.13], [3.87, 2.62, 20.99], [1.29, 5.4, 20.99], [4.83, 0.94, 21.85], [0.33, 3.72, 21.85], [3.02, 3.11, 22.83], [2.14, 0.33, 22.83], [1.36, 2.21, 23.92], [3.8, 4.99, 23.92], [2.24, 4.05, 25.13], [2.95, 1.25, 25.07], [0.31, 0.63, 25.73], [4.93, 3.4, 25.72], [1.24, 4.59, 26.89], [4.1, 1.83, 26.7], [2.85, 3.09, 27.85], [2.95, 0.41, 27.82], [1.56, 4.68, 30.37], [0.17, 1.82, 28.48], [2.07, 1.72, 29.23], [3.27, 1.79, 43.21], [3.68, 4.57, 43.46], [0.79, 3.07, 43.35], [0.79, 0.52, 43.36], [1.94, 4.57, 41.25], [1.92, 1.79, 41.05], [4.5, 0.41, 41.13], [4.49, 3.17, 41.12], [0.49, 1.79, 38.91], [0.49, 4.57, 38.91], [3.08, 3.19, 38.91], [3.08, 0.4, 38.91], [4.23, 4.57, 36.69], [4.19, 1.78, 36.67], [1.65, 0.43, 36.68], [1.65, 3.15, 36.68], [2.78, 1.78, 34.36], [2.68, 4.56, 34.51], [0.17, 3.2, 34.52], [0.19, 0.38, 34.52], [1.38, 4.58, 32.02], [0.9, 1.81, 32.3], [3.93, 0.3, 32.28], [3.92, 3.28, 32.23]], "relaxed_positions_A": [[3.7, 1.94, 6.94], [4.63, 3.8, 7.41], [0.4, 1.13, 7.47], [3.01, 0.51, 8.55], [2.36, 3.05, 8.43], [3.93, 4.29, 9.26], [1.23, 1.48, 9.31], [4.84, 2.61, 10.2], [0.38, 5.33, 10.15], [3.03, 4.74, 11.07], [2.12, 1.96, 11.12], [1.36, 3.85, 12.2], [3.8, 1.07, 12.2], [2.14, 0.16, 13.3], [3.02, 2.94, 13.3], [0.33, 2.33, 14.27], [4.83, 5.12, 14.27], [1.29, 0.66, 15.13], [3.87, 3.44, 15.13], [2.25, 4.54, 15.99], [2.92, 1.76, 15.99], [0.44, 1.15, 16.97], [4.73, 3.93, 16.97], [3.95, 0.25, 18.06], [1.22, 3.03, 18.06], [4.73, 2.13, 19.16], [0.44, 4.91, 19.16], [2.92, 4.3, 20.13], [2.25, 1.52, 20.13], [3.87, 2.62, 20.99], [1.29, 5.4, 20.99], [4.83, 0.94, 21.85], [0.33, 3.72, 21.85], [3.02, 3.11, 22.83], [2.14, 0.33, 22.83], [1.36, 2.21, 23.92], [3.8, 4.99, 23.92], [2.25, 4.05, 25.15], [2.97, 1.26, 25.06], [0.34, 0.63, 25.73], [4.94, 3.4, 25.72], [1.24, 4.58, 26.9], [4.11, 1.82, 26.69], [2.86, 3.07, 27.85], [2.96, 0.4, 27.81], [1.55, 4.58, 30.43], [0.18, 1.8, 28.47], [2.08, 1.71, 29.21], [3.2, 1.77, 43.27], [3.61, 4.56, 43.52], [0.72, 3.06, 43.41], [0.72, 0.51, 43.41], [1.87, 4.56, 41.31], [1.85, 1.78, 41.11], [4.43, 0.4, 41.18], [4.42, 3.16, 41.18], [0.42, 1.78, 38.97], [0.42, 4.56, 38.97], [3.01, 3.17, 38.97], [3.01, 0.38, 38.97], [4.15, 4.56, 36.75], [4.11, 1.78, 36.73], [1.58, 0.41, 36.74], [1.58, 3.14, 36.74], [2.72, 1.77, 34.34], [2.62, 4.56, 34.57], [0.12, 3.17, 34.57], [0.13, 0.38, 34.57], [1.31, 4.55, 32.08], [0.9, 1.77, 32.26], [3.89, 0.3, 32.33], [3.88, 3.25, 32.33]], "largest_force_eV_per_A": 0.027}, "notes_on_the_results": {"warnings": ["BiO₂'s bare levels, and so the dipole, are those of its partly filled plane, and may be far from a real surface's. So may the line-up, where the crystals hardly bond.", "The joined cell has rearranged, moving an atom of O in BiO₂ by 2.1 Å, and another search could end elsewhere.", "The crystals have begun to react or mix, and the values include that. These atoms have lost at least half of their shortest bonds to their own crystal, and are bonded to the other: 1 O of BiO₂ (from Bi to Ti)."]}, "run_times": ["structure search with the learned potential PET-MAD and D3 (72 atoms): 215 s on 16 vCPUs (AMD EPYC).", "r²SCAN+rVV10 potentials and edges of a bulk crystal in our DFT code (12 atoms): 20 s on 16 vCPUs (AMD EPYC).", "HSE06 band edges of a bulk crystal in our DFT code (12 atoms): 13 s on 16 vCPUs (AMD EPYC).", "r²SCAN+rVV10 relaxation of a slab in our DFT code, 3 runs (24 to 72 atoms): 61 to 470 s each on 16 vCPUs (AMD EPYC).", "r²SCAN+rVV10 single point of a slab in our DFT code, 3 runs (24 to 72 atoms): 15 to 326 s each on 16 vCPUs (AMD EPYC, Intel Xeon)."]}